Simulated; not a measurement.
{"formula": "V5S8", "space_group": "P-1", "property": "Bader charges", "method": {"name": "r²SCAN, with Bader's analysis of the density", "program": "our DFT code", "known_error": "In our tests on over 100 crystals, our DFT code's and VASP's mean charges of an element differed by 0.01 e in the median, and by about 0.3 e at most, in perchlorates, where our DFT code's match a calculation with all the electrons."}, "notes": ["Sites are numbered by element in the order of the structure's list, and are given only where an element's atoms differ by 0.05 e or more.", "A Bader charge is not an oxidation state: in a salt it's usually smaller, and in an alloy it also counts how the atoms share the space.", "Our own script averages the atoms' charges, and gives any maximum of the density on a bond between two like atoms of a non-metal or metalloid to those atoms.", "Electrons between the atoms, as in an electride, count as an atom's unless the density has a maximum there.", "The remaining notes are on the crystal's structure and ground state.", "Without a U, r²SCAN can turn an insulating sulfide or selenide with moments into a metal, as r²SCAN did GaV₄S₈ in our tests, though most such metals had no gap in HSE06 either.", "r²SCAN can give a metal moments that are too large, or that the real one lacks, and can choose the wrong order.", "r²SCAN's large moments on V made several metals' volumes over 5% too large in our tests."], "structure": {"cell": {"a": 8.809, "b": 8.87, "c": 10.122, "alpha": 68.02, "beta": 67.74, "gamma": 82.59}, "sites": [["V", "1a", 0, 0, 0], ["V", "1c", 0, 0.5, 0], ["V", "1d", 0.5, 0, 0], ["V", "2i", -0.0156, 0.4867, 0.6972], ["V", "2i", 0.2421, 0.7427, 0.5019], ["V", "2i", 0.2566, 0.2385, 0.1546], ["V", "2i", 0.2592, 0.2487, 0.8406], ["V", "2i", 0.2676, 0.2341, 0.5021], ["V", "2i", 0.4987, 0.014, 0.3293], ["S", "2i", 0.0423, 0.2085, 0.082], ["S", "2i", 0.0522, 0.2064, 0.7513], ["S", "2i", 0.0524, 0.2217, 0.4067], ["S", "2i", 0.1953, 0.5271, 0.4321], ["S", "2i", 0.2134, 0.5362, 0.0777], ["S", "2i", 0.2081, 0.5386, 0.7514], ["S", "2i", 0.2923, 0.954, 0.5816], ["S", "2i", 0.2928, 0.9584, 0.9168], ["S", "2i", 0.291, 0.9557, 0.2506], ["S", "2i", 0.4544, 0.2889, 0.2507], ["S", "2i", 0.4631, 0.2835, 0.5878], ["S", "2i", 0.4627, 0.2876, 0.9202]], "relaxed_in": "r²SCAN", "starting_structure": "a guess, made by putting other elements into another crystal's structure, and relaxing or resizing it with learned potentials"}, "values": {"mean_charges_e": {"V": 1.53, "S": -0.95}, "charges_of_unlike_sites_e": {"V1": 1.47, "V2": 1.51, "V3": 1.53, "V4": 1.56, "V5": 1.5, "V6": 1.55, "V7": 1.51, "V8": 1.55, "V9": 1.52, "S1": -0.99, "S2": -1.01, "S3": -0.99, "S4": -0.97, "S5": -0.84, "S6": -0.99, "S7": -0.99, "S8": -0.99, "S9": -0.99, "S10": -0.86, "S11": -1.0, "S12": -0.85}, "mean_basin_volumes_Å3": {"V": 9.3, "S": 22.5}}, "ground_state": {"method": "r²SCAN", "program": "our DFT code", "energy_above_hull_meV_per_atom": 26, "magnetic_order": "ferrimagnetic"}, "notes_on_the_results": {"notes": ["The remaining notes are on the crystal's structure and ground state.", "The crystal lies 26 meV per atom above another structure of this formula, in space group C2/m."]}, "run_times": {"this_property": ["Our DFT code, r²SCAN single point with Bader charges (39 atoms, 144 k-points, spin-polarised): 4.7 min on 16 vCPUs (AMD EPYC)."]}}